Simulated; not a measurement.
{"material": "amorphous Si₆₈Ta₃₂ oxide", "family": "silicate, aluminate and oxynitride glasses", "design": {"Al": 0, "Mg": 0, "Sr": 0, "La": 0, "Y": 0, "Sc": 0, "Ta": 32, "Ti": 0, "nitrogen": 0}, "nominal_atomic_percent": {"Si": 21.52, "Ta": 10.13, "O": 68.35}, "method": "One small cell of this glass, which a learned potential quenched from the melt. r²SCAN in the DFT code relaxed the atoms without spin, in a cell whose volume the potential had set, and HSE06 was run on the result. A gap lies between a cell's highest filled and lowest empty levels at Γ, so tail and defect states count. The formation energy is from the elements' crystals and O₂ and N₂ molecules, with no correction. The quench is many orders of magnitude faster than any real melt's, and the glass has no hydrogen or pores, so a deposited film may be denser or lighter. This composition may crystallise or unmix when it is really melted.", "check_against_measurements": "None of these values has been checked against measurements.", "atoms_in_the_cell": {"O": 54, "Si": 17, "Ta": 8}, "shows_crystalline_order": false, "formation_energy_ev_per_atom": -2.909, "r2scan_gap_ev": 4.041, "hse06_gap_ev": 5.22, "relaxation": {"converged": true, "steps": 11, "energy_change_ev": -0.319, "largest_force_left_ev_per_angstrom": 0.027}, "structure_from_the_learned_potential": {"cubic_cell_side_angstrom": 10.741, "positions_angstrom": {"O": [[10.113, 10.443, 7.001], [0.888, 8.271, 10.522], [8.049, 8.775, 6.234], [1.307, 10.375, 2.556], [5.288, 4.084, 2.358], [9.788, 3.367, 10.259], [8.27, 1.466, 6.698], [10.407, 4.463, 7.818], [2.55, 4.458, 0.6], [8.106, 5.02, 8.944], [7.622, 6.977, 4.333], [2.624, 8.133, 5.619], [3.159, 3.069, 3.874], [7.765, 4.678, 3.109], [2.153, 4.015, 8.35], [5.574, 8.207, 5.461], [5.909, 1.076, 7.642], [10.303, 5.846, 10.082], [1.164, 6.451, 1.61], [6.217, 8.959, 0.669], [4.944, 4.575, 4.974], [4.579, 5.171, 7.542], [1.058, 4.216, 2.977], [1.262, 10.651, 8.678], [8.682, 7.989, 0.147], [0.755, 1.865, 4.008], [7.61, 2.501, 9.067], [7.17, 0.518, 10.706], [9.429, 6.68, 2.344], [8.794, 1.308, 4.053], [4.064, 2.645, 6.644], [3.203, 9.247, 9.414], [9.671, 0.796, 9.384], [1.305, 3.806, 5.732], [4.774, 0.259, 1.315], [5.137, 4.587, 9.841], [6.438, 6.999, 9.774], [2.393, 0.43, 0.293], [6.487, 3.591, 7.023], [7.503, 2.944, 1.144], [3.581, 1.137, 8.787], [0.513, 2.036, 7.507], [9.865, 9.915, 4.268], [3.809, 9.923, 3.586], [6.842, 0.038, 4.998], [6.934, 6.7, 1.686], [6.877, 6.505, 6.935], [6.506, 2.326, 3.544], [7.118, 10.668, 2.458], [9.744, 1.118, 1.446], [3.125, 8.44, 1.105], [2.961, 6.668, 9.749], [3.846, 10.729, 6.443], [3.292, 5.513, 2.954]], "Si": [[7.23, 0.918, 3.709], [10.695, 0.656, 8.165], [2.513, 8.117, 10.353], [7.949, 6.279, 2.904], [0.927, 3.566, 7.31], [4.342, 1.204, 7.366], [7.133, 2.132, 7.599], [7.093, 7.659, 0.379], [1.999, 5.153, 2.02], [6.297, 10.506, 1.066], [6.814, 3.527, 2.464], [4.208, 4.295, 3.542], [2.622, 0.041, 9.482], [4.962, 3.99, 6.476], [1.558, 3.257, 4.206], [7.053, 7.592, 5.726], [9.647, 4.598, 9.249]], "Ta": [[3.086, 10.167, 1.822], [6.386, 5.586, 8.547], [8.596, 1.84, 10.629], [3.303, 4.839, 9.631], [8.71, 10.498, 5.73], [3.965, 9.189, 5.323], [10.354, 7.121, 0.659], [10.47, 0.578, 3.092]]}}, "structure_relaxed_by_dft": {"cubic_cell_side_angstrom": 10.741, "positions_angstrom": {"O": [[10.087, 10.515, 6.955], [0.846, 8.309, 10.561], [8.138, 8.761, 6.101], [1.463, 10.66, 2.608], [5.188, 3.978, 2.307], [9.768, 3.365, 10.359], [8.26, 1.485, 6.621], [10.385, 4.445, 7.9], [2.476, 4.415, 0.779], [8.086, 5.008, 9.046], [7.663, 6.86, 4.323], [2.802, 8.374, 5.345], [3.071, 3.085, 3.917], [7.666, 4.59, 3.049], [2.152, 4.044, 8.462], [5.631, 8.097, 5.451], [5.913, 1.121, 7.661], [10.331, 5.824, 10.119], [1.162, 6.498, 1.632], [6.133, 8.926, 0.635], [5.006, 4.508, 4.915], [4.717, 5.29, 7.413], [0.98, 4.348, 3.144], [1.278, 10.531, 8.556], [8.614, 7.908, 0.153], [0.603, 2.004, 4.159], [7.696, 2.442, 9.056], [7.286, 0.38, 10.638], [9.383, 6.526, 2.278], [8.708, 1.182, 4.03], [4.084, 2.72, 6.69], [3.191, 9.186, 9.399], [9.777, 0.799, 9.424], [1.338, 3.891, 5.854], [4.785, 0.35, 1.06], [5.013, 4.595, 9.793], [6.361, 6.945, 9.779], [2.326, 0.379, 0.194], [6.527, 3.625, 7.072], [7.438, 2.784, 1.16], [3.558, 1.102, 8.736], [0.585, 2.049, 7.579], [9.997, 9.936, 4.249], [4.082, 10.037, 3.415], [6.779, 10.695, 5.0], [6.869, 6.686, 1.708], [7.057, 6.549, 6.988], [6.412, 2.266, 3.572], [7.003, 10.641, 2.419], [9.732, 1.059, 1.49], [3.09, 8.535, 1.15], [2.905, 6.661, 9.905], [3.889, 0.075, 6.345], [3.285, 5.524, 3.036]], "Si": [[7.128, 0.845, 3.707], [10.735, 0.642, 8.149], [2.466, 8.154, 10.415], [7.908, 6.178, 2.873], [0.942, 3.595, 7.411], [4.352, 1.241, 7.337], [7.173, 2.128, 7.588], [7.018, 7.623, 0.389], [1.943, 5.223, 2.165], [6.289, 10.496, 0.975], [6.722, 3.416, 2.444], [4.176, 4.252, 3.542], [2.608, 10.722, 9.398], [5.018, 4.021, 6.453], [1.496, 3.34, 4.32], [7.127, 7.556, 5.687], [9.62, 4.567, 9.327]], "Ta": [[3.153, 10.298, 1.759], [6.399, 5.592, 8.484], [8.628, 1.768, 10.637], [3.199, 4.831, 9.831], [8.729, 10.509, 5.655], [4.212, 9.341, 5.175], [10.308, 7.117, 0.67], [10.521, 0.648, 3.129]]}}, "run_times": ["a learned potential's quench at 7 K/ps in LAMMPS, 4 melts to a run, 4 runs (398 atoms): 3,647 to 3,744 s each on 4 vCPUs (AMD EPYC).", "a learned potential's quench of 6 small cells in LAMMPS (79 atoms): 218 s on 4 vCPUs (AMD EPYC).", "r²SCAN relaxation, 6 runs (79 atoms): 24 to 43 s each on 16 vCPUs (AMD EPYC, Intel Xeon).", "r²SCAN single point, 6 runs (79 atoms): 5 to 11 s each on 16 vCPUs (AMD EPYC).", "HSE06 single point, 6 runs (79 atoms): 13 to 41 s each on 16 vCPUs (AMD EPYC, Intel Xeon)."]}